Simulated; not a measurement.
{"formula": "Nb2S9", "space_group": "P-1", "property": "phonon spectrum", "method": {"name": "harmonic phonons by finite displacements in r²SCAN+rVV10", "program": "The DFT code for the forces and phonopy 4.13 for the interpolation, with our own scripts for the force constants and sums", "known_error": "In our tests of r²SCAN on insulators without moments, the highest optical frequency at Γ, without any longitudinal shift, was typically 1.3% from the measured one (91 crystals) and the entropy at 298 K 1.2% (62), with nine in ten within about 6 and 4%, but one soft polar mode was 30% too low."}, "notes": ["The force constants are from frozen waves at 8 distinct wavevectors, on a superlattice that is at least 15 Å across.", "The LO–TO splitting is from Born charges and ε∞ found by perturbation theory with r²SCAN.", "The sums over the modes are given whether or not the crystal survives to each temperature, and leave out anharmonicity and thermal expansion.", "An instability between the calculated wavevectors could be missed, as could a weak one to a uniform strain.", "The Debye temperature is that of a Debye spectrum with the same mean frequency, and can lie far from the usual one, which rests on the sound waves.", "The dispersion's lines are in the reciprocal axes of the conventional cell, and run from Γ up to the wave that doubles the primitive cell. A point with * is interpolated, which is least sure for the lowest branches, and can make a real mode imaginary. At ζ = 0 the longitudinal modes have their shift for that direction.", "Wavevectors q are in the reciprocal axes of the conventional cell.", "The remaining notes are on the crystal's structure and ground state.", "The gap in r²SCAN+rVV10 is typically 20 to 30% too narrow, by our tests."], "structure": {"cell": {"a": 7.793, "b": 8.143, "c": 7.886, "alpha": 98.66, "beta": 91.12, "gamma": 94.31}, "sites": [["Nb", "2i", 0.0921, 0.1371, 0.1006], ["Nb", "2i", 0.4133, 0.3958, 0.3591], ["S", "2i", 0.0087, 0.5847, 0.7934], ["S", "2i", 0.0323, 0.8592, 0.1928], ["S", "2i", 0.0916, 0.3104, 0.4102], ["S", "2i", 0.1781, 0.0031, 0.8114], ["S", "2i", 0.2301, 0.4304, 0.084], ["S", "2i", 0.3503, 0.6933, 0.4632], ["S", "2i", 0.3978, 0.0927, 0.2061], ["S", "2i", 0.4258, 0.3343, 0.6635], ["S", "2i", 0.4398, 0.7371, 0.8947]], "relaxed_in": "r²SCAN+rVV10", "starting_structure": "a guess, made by putting other elements into another crystal's structure, and relaxing or resizing it with learned potentials"}, "values": {"has_imaginary_modes": false, "highest_frequency_cm-1": 561, "optical_frequencies_at_gamma_cm-1": [47, 49, 65, 71, 78, 92, 100, 119, 123, 129, 131, 133, 138, 146, 148, 159, 173, 179, 183, 191, 204, 209, 218, 225, 233, 242, 246, 246, 255, 256, 264, 269, 272, 280, 281, 286, 286, 287, 301, 305, 317, 319, 320, 321, 333, 340, 340, 347, 347, 356, 358, 366, 377, 414, 415, 463, 466, 506, 510, 528, 532, 555, 561], "frequencies_at_zone_boundary_cm-1": {"q = (0, 1/2, 1/2)": [18, 31, 50, 51, 54, 63, 71, 75, 91, 93, 117, 124, 128, 133, 137, 139, 146, 147, 159, 177, 180, 181, 189, 202, 210, 217, 223, 233, 239, 244, 248, 255, 258, 263, 268, 270, 279, 282, 286, 286, 288, 303, 304, 316, 318, 319, 322, 333, 339, 342, 348, 349, 356, 360, 367, 377, 415, 416, 462, 468, 507, 510, 529, 532, 556, 561], "q = (0, 1/2, 0)": [31, 36, 36, 50, 66, 68, 77, 78, 90, 97, 104, 119, 123, 123, 136, 142, 149, 150, 167, 173, 180, 184, 186, 197, 213, 214, 224, 231, 244, 245, 252, 254, 261, 265, 266, 270, 277, 281, 285, 287, 287, 302, 310, 311, 318, 320, 322, 333, 341, 343, 347, 347, 356, 361, 366, 377, 415, 416, 464, 466, 507, 510, 528, 532, 556, 561], "q = (0, 0, 1/2)": [31, 36, 37, 52, 63, 67, 75, 77, 92, 98, 109, 115, 122, 128, 128, 143, 147, 152, 168, 178, 179, 179, 186, 197, 212, 216, 224, 231, 243, 246, 251, 258, 260, 265, 266, 268, 276, 283, 284, 288, 289, 300, 313, 313, 318, 319, 322, 333, 341, 342, 347, 347, 356, 359, 367, 376, 414, 415, 463, 467, 507, 510, 529, 532, 555, 561], "q = (1/2, 0, 0)": [35, 40, 41, 48, 63, 65, 77, 81, 96, 100, 106, 119, 120, 123, 135, 137, 148, 152, 170, 175, 179, 181, 186, 201, 210, 216, 226, 232, 240, 243, 251, 255, 258, 265, 265, 267, 283, 284, 286, 288, 289, 298, 309, 311, 316, 317, 323, 332, 340, 343, 345, 347, 358, 359, 366, 377, 413, 414, 462, 467, 506, 510, 528, 533, 555, 561], "q = (1/2, 1/2, 0)": [35, 45, 46, 50, 64, 64, 73, 77, 95, 96, 125, 126, 126, 131, 134, 140, 143, 151, 155, 173, 176, 180, 185, 200, 212, 216, 226, 235, 238, 242, 248, 258, 259, 261, 268, 272, 279, 281, 284, 286, 288, 301, 304, 316, 317, 320, 320, 332, 341, 341, 347, 348, 357, 360, 366, 378, 412, 415, 463, 466, 507, 510, 528, 533, 556, 560], "q = (1/2, 0, 1/2)": [36, 40, 45, 54, 64, 68, 68, 82, 96, 96, 122, 124, 125, 132, 133, 140, 142, 153, 156, 170, 178, 181, 185, 201, 211, 218, 225, 231, 240, 243, 246, 258, 260, 264, 270, 272, 277, 280, 285, 286, 289, 299, 306, 316, 318, 319, 320, 333, 340, 342, 348, 349, 357, 358, 366, 378, 413, 416, 462, 467, 506, 510, 529, 532, 555, 561], "q = (1/2, 1/2, 1/2)": [37, 44, 44, 51, 61, 68, 75, 78, 100, 102, 111, 120, 124, 124, 133, 138, 148, 152, 173, 173, 179, 180, 188, 200, 211, 214, 225, 228, 242, 244, 251, 252, 257, 263, 264, 268, 282, 282, 284, 287, 289, 300, 310, 310, 317, 318, 322, 332, 340, 343, 346, 348, 358, 361, 366, 378, 412, 417, 461, 469, 506, 510, 529, 532, 556, 560]}, "dispersion_cm-1": {"(ζ, 0, 0)": {"ζ = 0": [0, 0, 0, 47, 49, 65, 72, 78, 92, 100, 119, 123, 130, 131, 134, 138, 146, 148, 159, 173, 181, 183, 191, 204, 209, 218, 225, 233, 242, 246, 246, 255, 256, 264, 269, 273, 280, 282, 286, 286, 287, 301, 305, 317, 320, 320, 321, 333, 339, 340, 347, 348, 356, 358, 366, 377, 414, 415, 463, 466, 507, 510, 528, 532, 555, 561], "ζ = 1/4*": [19, 25, 39, 47, 52, 62, 75, 86, 89, 105, 108, 122, 125, 127, 134, 139, 148, 149, 165, 173, 180, 183, 190, 203, 209, 217, 226, 233, 241, 244, 248, 256, 257, 263, 268, 270, 282, 284, 285, 286, 289, 300, 306, 316, 317, 318, 322, 333, 340, 342, 345, 348, 357, 359, 366, 377, 414, 415, 462, 467, 506, 510, 528, 533, 555, 561], "ζ = 1/2": [35, 40, 41, 48, 63, 65, 77, 81, 96, 100, 106, 119, 120, 123, 135, 137, 148, 152, 170, 175, 179, 181, 186, 201, 210, 216, 226, 232, 240, 243, 251, 255, 258, 265, 265, 267, 283, 284, 286, 288, 289, 298, 309, 311, 316, 317, 323, 332, 340, 343, 345, 347, 358, 359, 366, 377, 413, 414, 462, 467, 506, 510, 528, 533, 555, 561]}, "(0, ζ, 0)": {"ζ = 0": [0, 0, 0, 47, 49, 65, 71, 78, 92, 100, 119, 123, 129, 131, 133, 138, 146, 148, 159, 173, 179, 183, 191, 204, 209, 218, 225, 233, 242, 246, 246, 255, 256, 264, 269, 273, 280, 281, 286, 286, 287, 301, 307, 317, 320, 321, 321, 333, 339, 340, 347, 349, 356, 358, 366, 377, 415, 416, 463, 466, 507, 510, 529, 532, 556, 561], "ζ = 1/4*": [19, 21, 41, 46, 51, 62, 73, 80, 93, 103, 109, 121, 125, 127, 135, 142, 147, 149, 162, 174, 179, 184, 189, 200, 211, 217, 225, 232, 243, 245, 248, 257, 258, 263, 268, 272, 279, 281, 285, 286, 288, 301, 308, 315, 318, 320, 322, 333, 340, 342, 347, 348, 356, 360, 366, 377, 415, 416, 463, 466, 507, 510, 528, 532, 556, 561], "ζ = 1/2": [31, 36, 36, 50, 66, 68, 77, 78, 90, 97, 104, 119, 123, 123, 136, 142, 149, 150, 167, 173, 180, 184, 186, 197, 213, 214, 224, 231, 244, 245, 252, 254, 261, 265, 266, 270, 277, 281, 285, 287, 287, 302, 310, 311, 318, 320, 322, 333, 341, 343, 347, 347, 356, 361, 366, 377, 415, 416, 464, 466, 507, 510, 528, 532, 556, 561]}, "(0, 0, ζ)": {"ζ = 0": [0, 0, 0, 47, 49, 65, 71, 78, 92, 100, 119, 123, 129, 131, 133, 138, 146, 148, 159, 173, 179, 183, 191, 204, 209, 218, 226, 233, 242, 245, 246, 255, 256, 264, 269, 273, 280, 281, 286, 286, 287, 301, 308, 317, 320, 320, 323, 333, 339, 340, 347, 348, 356, 358, 366, 377, 414, 415, 463, 466, 507, 510, 528, 532, 556, 561], "ζ = 1/4*": [19, 21, 41, 47, 51, 59, 74, 80, 90, 106, 109, 121, 125, 127, 132, 142, 147, 150, 162, 175, 179, 183, 188, 200, 210, 217, 225, 232, 243, 245, 248, 257, 258, 263, 268, 271, 278, 281, 285, 287, 288, 300, 310, 316, 319, 320, 322, 333, 340, 341, 347, 348, 356, 359, 366, 377, 414, 415, 463, 467, 507, 510, 529, 532, 555, 561], "ζ = 1/2": [31, 36, 37, 52, 63, 67, 75, 77, 92, 98, 109, 115, 122, 128, 128, 143, 147, 152, 168, 178, 179, 179, 186, 197, 212, 216, 224, 231, 243, 246, 251, 258, 260, 265, 266, 268, 276, 283, 284, 288, 289, 300, 313, 313, 318, 319, 322, 333, 341, 342, 347, 347, 356, 359, 367, 376, 414, 415, 463, 467, 507, 510, 529, 532, 555, 561]}}, "density_of_states": {"bin_width_cm-1": 40, "percent_of_modes": [3, 8, 6, 11, 8, 7, 13, 14, 12, 4, 3, 3, 3, 5, 2]}, "mean_frequency_cm-1": 259, "mean_frequency_by_element_cm-1": {"Nb": 238, "S": 264}, "debye_temperature_of_the_mean_frequency_K": 498, "widest_gap_cm-1": 44, "branch_groups": [{"branches": 23, "range_cm-1": [0, 191], "kinetic_energy_percent": {"S": 79, "Nb": 21}}, {"branches": 18, "range_cm-1": [197, 289], "kinetic_energy_percent": {"S": 95}}, {"branches": 6, "range_cm-1": [298, 324], "kinetic_energy_percent": {"S": 71, "Nb": 29}}, {"branches": 8, "range_cm-1": [332, 367], "kinetic_energy_percent": {"S": 51, "Nb": 49}}, {"branches": 1, "range_cm-1": [376, 378], "kinetic_energy_percent": {"S": 69, "Nb": 31}}, {"branches": 2, "range_cm-1": [412, 417], "kinetic_energy_percent": {"S": 93}}, {"branches": 2, "range_cm-1": [461, 469], "kinetic_energy_percent": {"S": 97}}, {"branches": 2, "range_cm-1": [506, 511], "kinetic_energy_percent": {"S": 99}}, {"branches": 2, "range_cm-1": [528, 533], "kinetic_energy_percent": {"S": 98}}, {"branches": 2, "range_cm-1": [555, 561], "kinetic_energy_percent": {"S": 99}}], "zero_point_energy_meV_per_atom": 48.3, "vibrational_free_energy_meV_per_atom": {"50 K": 48, "100 K": 45, "200 K": 31, "298 K": 9, "600 K": -100, "1000 K": -302}, "vibrational_entropy_J_per_K_mol_atoms": {"50 K": 2.8, "100 K": 7.9, "200 K": 18.0, "298 K": 26.0, "600 K": 42.1, "1000 K": 54.5}, "isochoric_heat_capacity_J_per_K_mol_atoms": {"50 K": 4.5, "100 K": 10.7, "200 K": 18.4, "298 K": 21.4, "600 K": 24.0, "1000 K": 24.6}, "isochoric_specific_heat_at_298_K_J_per_g_K": 0.497, "mean_on_site_force_constant_N_per_m": {"Nb": 395, "S": 169}, "rms_displacement_along_one_axis_at_298_K_Å": {"Nb": 0.106, "S": 0.132}, "rms_displacement_along_one_axis_at_0_K_Å": {"Nb": 0.037, "S": 0.056}, "rms_displacement_by_axis_at_298_K_Å": {"Nb": {"a": 0.106, "b": 0.105, "c": 0.11}, "S": {"a": 0.133, "b": 0.133, "c": 0.134}}}, "ground_state": {"method": "r²SCAN+rVV10", "program": "dft", "energy_above_hull_meV_per_atom": 26, "magnetic_order": "none"}, "notes_on_the_results": {"notes": ["The optical frequencies at Γ are without the shift of the longitudinal modes, which takes none above the highest.", "The zone's boundary is listed only where a wave doubles the cell. The softest mode there has 60% of its kinetic energy on S and 40% on Nb."]}, "run_times": {"this_property": ["r²SCAN+rVV10 single point, 298 runs: from 10 s (22 atoms, 4×4×4 k-mesh) to 55 s (44 atoms, 32 k-points) on 16 vCPUs, summing to 2.2 h.", "r²SCAN DFPT permittivity and Born charges with their ground state (22 atoms, 48 k-points, further k-points of its own for the field's response): 69 s on 16 vCPUs (AMD EPYC).", "phonopy, phonon spectrum and thermal properties from given force constants (22 atoms): 7 s on 4 vCPUs (AMD EPYC).", "phonopy, phonon density of states from given force constants (22 atoms): 3 s on 4 vCPUs (AMD EPYC).", "phonopy, phonon dispersion from given force constants (22 atoms): 1 s on 4 vCPUs (AMD EPYC).", "Together these used 35 vCPU-hours."]}}